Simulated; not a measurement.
{"property": "energy of slip along a plane", "host": "CuAl2", "host_structure": "C16", "slip": "slip by 1/2[1 -1 1] on (1 2 1)", "series": ["The slip by 1/2[1 -1 1] on (1 2 1) in C16 crystals", "Slip in C16 CuAl2"], "definition": "It's the generalised stacking-fault energy: the excess over the perfect crystal, for each unit of area, as the crystal above a plane slips on that below. Its highest value is the unstable fault energy, and isn't a dislocation's Peierls barrier. On the straight path the atoms and the cell relax only along the normal. On the free path they also relax sideways, at right angles to the vector. No atom relaxes along the vector, and the plane keeps its smallest cell, so a lower route may exist. This slip was chosen for its wide gap and short vector, and needn't be one that the crystal uses. Where the plane has unlike gaps between its layers of atoms, the curve is for one of them, which the structure shows.", "method": "r²SCAN, with plane waves and PAW, in a leaning periodic cell of 54 atoms with no vacuum, and one slip plane in its 21 Å. The learned potential PET-MAD mapped 187 shifts, up to 1.7 Å to either side of the straight path, in each of 2 gaps between atomic planes, and chose the gap. Its lowest route gave the free path's starts. The plane waves faded out smoothly about a cutoff of 450 eV, with Gaussian smearing of 0.2 eV, and energies are taken to zero width. It was relaxed on 7×5×2 k-points, and its energy is on 12×8×2. The DFT code's search for lower electronic states ran on each final structure, on the coarser mesh, and included magnetic ones. PBEsol, RPBE and LDA repeated the highest points as single points on r²SCAN's structures, at 360, 360 and 360 eV. The structures were scaled by 1.001 for PBEsol, 1.020 for RPBE and 0.991 for LDA, which brings the pure host to that functional's own volume. There is no spin–orbit coupling, and no vibration or temperature. Neighbours are listed out to 3.12 Å, or to 1.22 times the nearest one's distance if that is more.", "known_errors": "The energy of slip hasn't been checked against measurements. Cells half as long again moved six curves' tops by 0.3% on average. A search on a wider grid, with about four times the points, found no lower unbroken path for any of 20 curves drawn at random.", "geometry_r2SCAN": {"vector_in_the_printed_cells_ang": [-4.875, 0.0, 0.0], "its_length_ang": 4.875, "gap_between_the_atomic_planes_ang": 1.171}, "straight_path": {"highest_energy_mJ_per_m2": {"r2SCAN": 1047, "PBEsol": 1018, "RPBE": 872, "LDA": 1054}, "agreement": "The methods agree on the sign. They span 182, or 18% of their mean size.", "its_share_of_the_vector": 0.69, "steepest_slope_r2SCAN_GPa": 11.01, "curve_r2SCAN": {"share_of_the_vector": [0.062, 0.125, 0.188, 0.25, 0.312, 0.375, 0.438, 0.5, 0.562, 0.625, 0.688, 0.75, 0.812, 0.875, 0.938], "energy_mJ_per_m2": [128, 400, 691, 885, 925, 874, 803, 793, 879, 994, 1047, 971, 730, 402, 117], "restoring_stress_GPa": [7.11, 9.83, 8.43, 3.72, -0.59, -2.42, -1.78, 1.29, 3.91, 3.27, -0.04, -5.17, -10.01, -10.78, -7.24], "expansion_along_the_normal_ang": [0.03, 0.1, 0.2, 0.3, 0.35, 0.33, 0.29, 0.26, 0.26, 0.25, 0.23, 0.18, 0.11, 0.04, 0.01], "shortest_distance_across_the_plane_ang": ["Al–Cu 2.45", "Al–Cu 2.41", "Cu–Al 2.42", "Al–Cu 2.46", "Cu–Al 2.48", "Cu–Al 2.47", "Cu–Al 2.47", "Cu–Cu 2.45", "Cu–Cu 2.35", "Cu–Cu 2.31", "Cu–Cu 2.30", "Cu–Cu 2.29", "Cu–Cu 2.28", "Cu–Cu 2.28", "Cu–Cu 2.31"]}, "at_the_highest_point_r2SCAN": {"on_the_coarser_mesh_mJ_per_m2": 1066, "nearest_inequivalent_atoms": [{"element": "Cu", "height_ang": -1.86, "neighbours_ang": "1 Cu at 2.379, 1 Cu at 2.418, 3 Al at 2.518, 2 Al at 2.559, 1 Al at 2.564, 1 Al at 2.602"}, {"element": "Al", "height_ang": -1.72, "neighbours_ang": "1 Cu at 2.514, 1 Cu at 2.538, 1 Cu at 2.554, 1 Cu at 2.567, 1 Al at 2.691, 1 Al at 2.814, 1 Al at 2.840, 1 Al at 3.021, 1 Al at 3.056, 1 Al at 3.079"}, {"element": "Al", "height_ang": -1.4, "neighbours_ang": "1 Cu at 2.461, 2 Cu at 2.519, 1 Cu at 2.587, 1 Al at 2.598, 1 Al at 2.757, 1 Al at 2.851, 1 Al at 3.049, 1 Al at 3.056, 1 Al at 3.075, 1 Al at 3.087"}, {"element": "Al", "height_ang": -1.31, "neighbours_ang": "2 Cu at 2.542, 1 Cu at 2.560, 1 Al at 2.714, 1 Al at 2.788, 1 Al at 2.851, 1 Al at 3.052, 2 Al at 3.080, 1 Al at 3.090"}, {"element": "Al", "height_ang": -1.02, "neighbours_ang": "1 Cu at 2.489, 1 Cu at 2.515, 1 Al at 2.598, 1 Al at 2.691, 1 Al at 2.840, 1 Al at 2.963, 1 Al at 3.052, 1 Al at 3.075"}, {"element": "Cu", "height_ang": -0.74, "neighbours_ang": "1 Cu at 2.297, 1 Cu at 2.379, 1 Al at 2.517, 2 Al at 2.542, 1 Al at 2.554, 1 Al at 2.567, 1 Al at 2.587"}], "cell_ang": [[4.875, 0.0, 0.0], [1.331, 7.569, 0.0], [-0.69, 0.861, 21.31]], "atoms_ang": ["Cu 1.922 4.324 0.547", "Al 4.364 0.854 0.759", "Al 3.178 6.486 1.073", "Al 4.359 3.893 1.177", "Al 1.842 1.956 1.506", "Cu 5.616 6.054 1.710", "Cu 3.103 0.215 2.895", "Al 2.001 4.314 3.095", "Al 4.359 2.377 3.417", "Al 1.997 7.352 3.509", "Al 4.354 5.415 3.827", "Cu 1.922 1.945 4.061", "Cu 0.740 3.675 5.210", "Al 4.514 7.773 5.443", "Al 1.997 5.837 5.709", "Al 3.178 3.243 5.880", "Al 0.661 1.306 6.194", "Cu 4.434 5.405 6.373", "Cu 3.253 7.134 7.582", "Al 0.820 3.664 7.722", "Al 3.178 1.727 8.131", "Al 5.690 6.703 8.044", "Al 3.173 4.766 8.423", "Cu 0.740 1.295 8.710", "Cu 1.082 3.025 10.181", "Al 4.856 7.124 10.468", "Al 2.339 5.187 10.847", "Al 3.520 2.593 10.760", "Al 1.003 0.657 11.168", "Cu 4.776 4.755 11.309", "Cu 3.595 6.485 12.517", "Al 1.162 3.014 12.697", "Al 3.520 1.078 13.010", "Al 1.157 6.053 13.182", "Al 3.515 4.116 13.448", "Cu 1.082 0.646 13.681", "Cu -0.099 2.376 14.830", "Al 3.675 6.474 15.064", "Al 1.157 4.537 15.382", "Al 2.339 1.944 15.474", "Al 1.152 7.576 15.796", "Cu 3.595 4.105 15.996", "Cu 2.413 5.835 17.181", "Al -0.019 2.365 17.385", "Al 3.670 7.997 17.713", "Al 4.851 5.403 17.818", "Al 2.334 3.467 18.132", "Cu 1.232 7.565 18.344", "Cu 3.595 1.726 19.514", "Al 2.493 5.824 19.730", "Al -0.024 3.888 20.047", "Al 1.157 1.294 20.154", "Al 4.846 6.926 20.471", "Cu 2.413 3.456 20.687"]}}, "free_path": {"highest_energy_mJ_per_m2": {"r2SCAN": 893, "PBEsol": 874, "RPBE": 743, "LDA": 902}, "agreement": "The methods agree on the sign. They span 159, or 19% of their mean size.", "its_share_of_the_vector": 0.29, "curve_r2SCAN": {"share_of_the_vector": [0.062, 0.125, 0.188, 0.25, 0.29, 0.312, 0.375, 0.438, 0.5, 0.562, 0.625, 0.688, 0.75, 0.812, 0.875, 0.938], "energy_mJ_per_m2": [120, 375, 658, 854, 893, 887, 797, 643, 455, 346, 376, 502, 636, 640, 377, 111], "restoring_stress_GPa": [6.61, 9.37, 8.34, 3.81, 0.28, -1.32, -4.19, -5.52, -4.21, -1.55, 2.94, 4.69, 3.59, -6.41, -9.75, -6.85], "expansion_along_the_normal_ang": [0.03, 0.1, 0.2, 0.29, 0.32, 0.32, 0.27, 0.12, 0.0, 0.01, 0.04, 0.09, 0.14, 0.11, 0.05, 0.01], "move_to_the_side_ang": [0.0, 0.02, -0.03, -0.13, -0.23, -0.3, -0.49, -0.79, -1.01, -1.41, -1.39, -1.39, -1.4, -0.51, -0.15, -0.05], "shortest_distance_across_the_plane_ang": ["Al–Cu 2.45", "Al–Cu 2.44", "Al–Cu 2.46", "Cu–Al 2.46", "Al–Cu 2.44", "Cu–Al 2.43", "Al–Cu 2.40", "Al–Cu 2.35", "Al–Cu 2.32", "Al–Cu 2.33", "Cu–Al 2.44", "Al–Cu 2.44", "Al–Cu 2.42", "Al–Cu 2.42", "Cu–Cu 2.35", "Cu–Cu 2.34"]}, "at_the_highest_point_r2SCAN": {"on_the_coarser_mesh_mJ_per_m2": 913, "nearest_inequivalent_atoms": [{"element": "Al", "height_ang": -1.69, "neighbours_ang": "1 Cu at 2.487, 1 Cu at 2.583, 1 Cu at 2.610, 1 Al at 2.715, 1 Al at 2.798, 1 Al at 2.863, 1 Al at 3.038, 1 Al at 3.044, 1 Al at 3.085", "bader_charge_e": 0.9}, {"element": "Al", "height_ang": -1.39, "neighbours_ang": "2 Cu at 2.520, 2 Cu at 2.568, 1 Al at 2.709, 1 Al at 2.906, 1 Al at 3.035, 1 Al at 3.044, 1 Al at 3.056", "bader_charge_e": 0.95}, {"element": "Al", "height_ang": -1.3, "neighbours_ang": "1 Cu at 2.526, 2 Cu at 2.568, 1 Cu at 2.680, 1 Al at 2.694, 1 Al at 2.824, 1 Al at 2.906, 1 Al at 2.974, 1 Al at 3.038, 1 Al at 3.102", "bader_charge_e": 0.92}, {"element": "Al", "height_ang": -1.08, "neighbours_ang": "1 Cu at 2.444, 1 Cu at 2.457, 1 Cu at 2.474, 1 Al at 2.694, 1 Al at 2.715, 1 Al at 2.863, 1 Al at 2.974, 1 Al at 3.013, 1 Al at 3.073, 1 Al at 3.102", "bader_charge_e": 0.87}, {"element": "Cu", "height_ang": -0.68, "neighbours_ang": "1 Al at 2.444, 1 Cu at 2.446, 1 Al at 2.487, 1 Al at 2.520, 2 Al at 2.568, 1 Al at 2.586, 1 Al at 2.680", "bader_charge_e": -1.75}, {"element": "Al", "height_ang": 1.39, "neighbours_ang": "2 Cu at 2.519, 2 Cu at 2.568, 1 Al at 2.709, 1 Al at 2.906, 1 Al at 3.035, 1 Al at 3.043, 1 Al at 3.056", "bader_charge_e": 0.95}], "cell_ang": [[4.875, 0.0, 0.0], [1.331, 7.569, 0.0], [1.248, 1.09, 21.405]], "atoms_ang": ["Cu 1.922 4.335 0.465", "Al 4.364 0.864 0.679", "Al 3.178 6.496 1.003", "Al 4.359 3.906 1.104", "Al 1.842 1.971 1.426", "Cu 5.616 6.070 1.635", "Cu 3.103 0.233 2.813", "Al 2.001 4.327 3.015", "Al 4.359 2.395 3.346", "Al 1.997 7.371 3.445", "Al 4.354 5.434 3.754", "Cu 1.922 1.964 3.981", "Cu 5.616 3.699 5.145", "Al 4.514 7.802 5.367", "Al 1.997 5.872 5.674", "Al 3.178 3.269 5.775", "Al 0.661 1.347 6.152", "Cu 4.434 5.438 6.299", "Cu 3.253 7.199 7.506", "Al 5.695 3.654 7.727", "Al 3.178 1.752 8.019", "Al 5.690 6.667 8.113", "Al 3.173 4.868 8.329", "Cu 0.740 1.383 8.736", "Cu 3.020 3.180 10.090", "Al 1.919 7.264 10.497", "Al 4.277 5.464 10.713", "Al 5.458 2.810 10.807", "Al 2.941 0.908 11.099", "Cu 1.839 4.933 11.321", "Cu 5.533 6.694 12.527", "Al 3.100 3.216 12.674", "Al 5.458 1.293 13.051", "Al 3.095 6.259 13.152", "Al 5.453 4.329 13.459", "Cu 3.020 0.864 13.681", "Cu 1.839 2.599 14.845", "Al 5.613 6.697 15.072", "Al 3.095 4.760 15.381", "Al 4.277 2.168 15.480", "Al 3.090 7.804 15.811", "Cu 5.533 4.330 16.014", "Cu 4.351 6.062 17.191", "Al 1.919 2.592 17.400", "Al 5.608 8.225 17.723", "Al 1.914 5.635 17.823", "Al 4.272 3.698 18.147", "Cu 3.170 7.796 18.361", "Cu 5.533 1.960 19.530", "Al 4.431 6.058 19.742", "Al 1.914 4.123 20.060", "Al 3.095 1.530 20.171", "Al 6.784 7.164 20.488", "Cu 4.351 3.693 20.701"]}}, "perfect_crystal_r2SCAN": {"space_group": "I4/mcm (140)", "unstrained_cell_to_which_the_indices_refer": {"a_ang": 6.002, "b_ang": 6.002, "c_ang": 4.8, "alpha": 90.0, "beta": 90.0, "gamma": 90.0}, "bulk_modulus_at_fixed_shape_and_sites_GPa": 114, "atoms": [{"element": "Cu", "neighbours_ang": "2 Cu at 2.400, 8 Al at 2.556", "bader_charge_e": -2.11}, {"element": "Al", "neighbours_ang": "4 Cu at 2.556, 1 Al at 2.703, 2 Al at 2.852, 4 Al at 3.068", "bader_charge_e": 1.06}]}, "run_times": ["r²SCAN relaxation of the perfect crystal, in the DFT code (6 atoms): 59 s on 8 vCPUs (AMD EPYC).", "a search of paths of slip on the learned potential PET-MAD (36 atoms): 107 s on 16 vCPUs (AMD EPYC).", "r²SCAN single points of the perfect crystal, in the DFT code (54 atoms): 253 s on 8 vCPUs (AMD EPYC).", "r²SCAN relaxations and single points along a slip, in the DFT code, 32 runs (54 atoms): 201 to 599 s each on 16 vCPUs (AMD EPYC).", "PBEsol search for the perfect crystal's volume, in the DFT code (6 atoms): 10 s on 8 vCPUs (AMD EPYC).", "PBEsol single points on r²SCAN's structures, in the DFT code (54 atoms): 190 s on 16 vCPUs (AMD EPYC).", "RPBE search for the perfect crystal's volume, in the DFT code (6 atoms): 20 s on 8 vCPUs (AMD EPYC).", "RPBE single points on r²SCAN's structures, in the DFT code (54 atoms): 186 s on 16 vCPUs (AMD EPYC).", "LDA search for the perfect crystal's volume, in the DFT code (6 atoms): 15 s on 8 vCPUs (AMD EPYC).", "LDA single points on r²SCAN's structures, in the DFT code (54 atoms): 213 s on 16 vCPUs (AMD EPYC)."]}